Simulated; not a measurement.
{"material": "amorphous Mg₄₈Si₃₇Ta₁₅ oxide", "family": "silicate, aluminate and oxynitride glasses", "design": {"Al": 0, "Mg": 48, "Sr": 0, "La": 0, "Y": 0, "Sc": 0, "Ta": 15, "Ti": 0, "nitrogen": 0}, "nominal_atomic_percent": {"Mg": 18.5, "Si": 14.26, "Ta": 5.78, "O": 61.46}, "method": "One small cell of this glass, which a learned potential quenched from the melt. r²SCAN in the DFT code relaxed the atoms without spin, in a cell whose volume the potential had set, and HSE06 was run on the result. A gap lies between a cell's highest filled and lowest empty levels at Γ, so tail and defect states count. The formation energy is from the elements' crystals and O₂ and N₂ molecules, with no correction. The quench is many orders of magnitude faster than any real melt's, and the glass has no hydrogen or pores, so a deposited film may be denser or lighter. This composition may crystallise or unmix when it is really melted.", "check_against_measurements": "None of these values has been checked against measurements.", "atoms_in_the_cell": {"Mg": 14, "O": 51, "Si": 11, "Ta": 6}, "shows_crystalline_order": false, "formation_energy_ev_per_atom": -2.923, "r2scan_gap_ev": 3.337, "hse06_gap_ev": 4.455, "relaxation": {"converged": true, "steps": 7, "energy_change_ev": -0.215, "largest_force_left_ev_per_angstrom": 0.033}, "structure_from_the_learned_potential": {"cubic_cell_side_angstrom": 10.166, "positions_angstrom": {"Mg": [[0.957, 0.38, 0.915], [6.866, 7.706, 1.166], [5.21, 6.811, 5.514], [8.951, 1.378, 3.525], [6.51, 0.008, 3.172], [8.521, 6.898, 3.684], [4.177, 2.488, 3.928], [1.963, 7.31, 3.504], [8.722, 9.904, 9.317], [2.658, 4.977, 5.439], [5.726, 1.263, 8.767], [5.03, 0.086, 5.866], [10.104, 6.821, 0.44], [3.444, 2.522, 0.618]], "O": [[6.727, 7.733, 6.784], [7.351, 3.654, 5.289], [8.818, 1.818, 6.596], [8.769, 9.439, 7.27], [3.89, 6.381, 4.033], [1.66, 2.346, 7.842], [3.302, 5.482, 1.627], [4.255, 2.447, 7.817], [7.736, 3.589, 0.691], [5.03, 0.81, 4.156], [7.382, 1.553, 2.29], [0.064, 1.065, 9.51], [6.482, 0.518, 7.051], [1.863, 5.809, 7.02], [4.127, 7.354, 9.861], [6.814, 6.199, 4.59], [4.728, 9.624, 9.089], [2.976, 2.898, 5.55], [1.777, 6.424, 9.687], [9.782, 8.846, 0.536], [10.158, 0.074, 2.633], [1.537, 5.142, 3.756], [5.391, 2.321, 0.442], [1.482, 3.019, 0.275], [2.945, 2.95, 2.494], [0.082, 7.426, 2.629], [3.717, 4.631, 9.438], [3.079, 0.404, 6.605], [4.543, 5.066, 6.335], [7.441, 1.131, 9.791], [2.037, 8.373, 7.827], [4.377, 8.388, 6.596], [8.192, 6.271, 0.763], [2.167, 8.443, 5.103], [5.741, 6.063, 8.506], [7.968, 8.589, 2.598], [5.687, 6.402, 1.906], [10.107, 4.841, 1.311], [2.688, 8.238, 1.832], [7.887, 0.206, 4.774], [5.369, 4.274, 3.431], [9.4, 7.412, 5.316], [7.145, 8.363, 9.403], [5.49, 9.25, 1.705], [2.893, 0.584, 0.672], [0.104, 2.727, 3.249], [8.41, 5.453, 7.03], [8.096, 4.811, 3.005], [6.652, 3.448, 8.086], [9.975, 7.14, 8.372], [9.646, 3.526, 8.521]], "Si": [[4.582, 5.688, 2.744], [2.92, 2.044, 6.915], [3.277, 5.993, 0.072], [6.981, 2.125, 0.824], [6.877, 4.66, 4.124], [8.46, 4.826, 1.385], [1.407, 6.87, 8.083], [0.636, 2.511, 9.113], [7.975, 0.424, 6.369], [2.768, 8.902, 6.466], [9.538, 8.826, 2.171]], "Ta": [[5.645, 8.013, 8.407], [8.271, 3.59, 7.16], [4.989, 4.412, 7.986], [3.9, 9.155, 0.793], [8.637, 7.391, 6.919], [1.255, 3.842, 2.442]]}}, "structure_relaxed_by_dft": {"cubic_cell_side_angstrom": 10.166, "positions_angstrom": {"Mg": [[0.966, 0.438, 0.957], [6.836, 7.691, 1.165], [5.2, 6.796, 5.526], [8.952, 1.374, 3.52], [6.5, 0.028, 3.162], [8.493, 6.894, 3.689], [4.132, 2.436, 3.919], [1.938, 7.351, 3.519], [8.778, 9.946, 9.307], [2.64, 4.94, 5.463], [5.74, 1.224, 8.777], [5.039, 0.092, 5.862], [10.087, 6.812, 0.417], [3.459, 2.524, 0.624]], "O": [[6.712, 7.724, 6.784], [7.381, 3.644, 5.255], [8.813, 1.816, 6.573], [8.753, 9.435, 7.286], [3.849, 6.329, 4.084], [1.661, 2.334, 7.817], [3.286, 5.473, 1.645], [4.27, 2.453, 7.833], [7.756, 3.575, 0.673], [5.015, 0.78, 4.147], [7.368, 1.57, 2.298], [0.085, 1.092, 9.527], [6.487, 0.509, 7.047], [1.868, 5.813, 7.023], [4.174, 7.342, 9.868], [6.79, 6.194, 4.591], [4.729, 9.597, 9.07], [2.994, 2.891, 5.548], [1.798, 6.424, 9.698], [9.766, 8.835, 0.531], [10.128, 0.065, 2.626], [1.497, 5.142, 3.796], [5.406, 2.33, 0.408], [1.51, 3.049, 0.248], [2.924, 2.943, 2.487], [0.055, 7.44, 2.654], [3.742, 4.66, 9.443], [3.11, 0.405, 6.608], [4.553, 5.045, 6.418], [7.436, 1.089, 9.812], [2.068, 8.367, 7.846], [4.375, 8.379, 6.565], [8.175, 6.28, 0.727], [2.129, 8.479, 5.119], [5.807, 6.034, 8.541], [7.941, 8.578, 2.587], [5.651, 6.436, 1.96], [10.102, 4.872, 1.301], [2.713, 8.212, 1.822], [7.889, 0.185, 4.777], [5.357, 4.267, 3.44], [9.346, 7.466, 5.351], [7.122, 8.353, 9.371], [5.472, 9.29, 1.673], [2.908, 0.59, 0.69], [0.099, 2.753, 3.19], [8.428, 5.461, 6.964], [8.072, 4.848, 2.976], [6.712, 3.393, 8.067], [9.996, 7.133, 8.365], [9.654, 3.522, 8.486]], "Si": [[4.561, 5.679, 2.777], [2.944, 2.04, 6.918], [3.293, 6.0, 0.095], [6.99, 2.116, 0.82], [6.871, 4.66, 4.108], [8.452, 4.836, 1.362], [1.43, 6.871, 8.09], [0.661, 2.53, 9.101], [7.976, 0.421, 6.364], [2.769, 8.912, 6.472], [9.511, 8.825, 2.161]], "Ta": [[5.624, 8.002, 8.404], [8.298, 3.594, 7.118], [5.045, 4.398, 8.038], [3.889, 9.163, 0.784], [8.63, 7.406, 6.953], [1.257, 3.884, 2.44]]}}, "run_times": ["a learned potential's quench at 7 K/ps in LAMMPS, 4 melts to a run, 4 runs (399 to 403 atoms): 4,121 to 4,213 s each on 4 vCPUs (AMD EPYC).", "a learned potential's quench of 6 small cells in LAMMPS (80 atoms): 203 s on 4 vCPUs (AMD EPYC).", "r²SCAN relaxation, 6 runs (77 to 84 atoms): 22 to 81 s each on 16 vCPUs (AMD EPYC, Intel Xeon).", "r²SCAN single point, 6 runs (77 to 84 atoms): 6 to 21 s each on 16 vCPUs (AMD EPYC, Intel Xeon).", "HSE06 single point, 6 runs (77 to 84 atoms): 12 to 44 s each on 16 vCPUs (AMD EPYC, Intel Xeon)."]}